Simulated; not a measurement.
{"formula": "FrLiMgSe2", "space_group": "I-4m2", "property": "effective masses", "method": {"name": "r²SCAN+rVV10 without spin–orbit coupling or phonons, as the bare bands' conductivity masses, averaged over each edge's carriers at 300 K", "program": "The DFT code and BoltzTraP2 26.3.1", "known_error": "In our tests against HSE06 with spin–orbit coupling, r²SCAN's mean masses were 8% off for the electrons of 12 semiconductors and 13% off for the holes of nine, which were mostly too light."}, "notes": ["A carrier's mass is the harmonic mean over directions.", "The distance to the next band is the least at one k-point, among the states within 0.1 eV of the edge.", "Spin–orbit coupling on its heavy atoms can change the masses markedly.", "Coordinates of k are in the reciprocal axes of the conventional cell.", "The remaining notes are on the crystal's structure and ground state.", "Nearly all the compounds of Fr from which the hull is built are copies of like elements' compounds, so a missing competing phase is likelier than usual.", "The gap in r²SCAN+rVV10 is typically 20 to 30% too narrow, by our tests.", "With spin–orbit coupling a gap in r²SCAN+rVV10 is usually too narrow, so it needn't be nearer the real one than the gap without."], "structure": {"cell": {"a": 4.352, "c": 14.761}, "sites": [["Fr", "2a", 0, 0, 0], ["Li", "2c", 0, 0.5, 0.25], ["Mg", "2d", 0, 0.5, 0.75], ["Se", "4e", 0, 0, 0.3447]], "relaxed_in": "r²SCAN+rVV10", "starting_structure": "a guess, made by putting other elements into another crystal's structure, with its cell estimated from like compounds, by learned potentials and a fit to DFT's volumes"}, "values": {"electron_mass_mₑ": 0.23, "electron_masses_by_direction_mₑ": {"in the ab plane": 0.22, "along c": 0.24}, "electron_density_of_states_mass_mₑ": 0.22, "effective_density_of_conduction_states_at_300_K_per_cm3": 2.7e+18, "conduction_bottom_at": "Γ", "distance_to_the_next_conduction_band_eV": 1.02, "hole_mass_mₑ": 2.4, "hole_masses_by_direction_mₑ": {"in the ab plane": 2.6, "along c": 2.1}, "hole_density_of_states_mass_mₑ": 6.6, "effective_density_of_valence_states_at_300_K_per_cm3": 4.2e+20, "valence_top_at": "near k = (0.17, 0.17, 0)", "distance_to_the_next_valence_band_eV": 0.0}, "ground_state": {"method": "r²SCAN+rVV10", "program": "dft", "energy_above_hull_meV_per_atom": 0, "magnetic_order": "none"}, "run_times": {"this_property": ["r²SCAN+rVV10 single point with band energies, 4 runs (5 atoms, 64 k-points): from 23 s (bands at 48 k-points) to 75 s (bands at 225 k-points) on 4 vCPUs (Intel Xeon), summing to 3.1 min.", "r²SCAN+rVV10 single point with band energies, 3 runs (5 atoms, 64 k-points): from 9 s (bands at 256 k-points) to 31 s (bands at 320 k-points) on 16 vCPUs, summing to 62 s.", "BoltzTraP2, band interpolation and Boltzmann transport (5 atoms, 4 bands, 614 irreducible k-points): 24 s on 4 vCPUs (AMD EPYC).", "Together these used 30 vCPU-minutes."]}}